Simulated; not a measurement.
{"material": "Pm-3m PrHg(110) on P4₂/mnm MnF₂(100)", "family": "metals on semiconductors and insulators", "design": {"substrate": "MnF2", "film": "PrHg", "fit": 1}, "method": "One abrupt interface between two stoichiometric slabs in vacuum, at 0 K, with the film strained to the substrate. Indices are on the axes of each space group's standard setting. Each crystal was relaxed beforehand in r²SCAN+rVV10 in VASP. The learned potential PET-MAD ranked its faces and endings, and with D3 chose the arrangement, and but for magnetic metals and some other magnets set the film's thinning and inner displacements and each slab's far face, which DFT holds as they are. r²SCAN+rVV10 in our DFT code (PAW, 480 eV, dipole correction) relaxed up to 6 Å on each side of the interface, and the same atoms of each slab alone, for up to three pairs of endings. The values are those of the pair with the highest work of separation less the cost of its two cuts, which is the potential's less what the bare slabs gain in DFT. Band edges are those of the unstrained bulk crystals in HSE06, plus any spin–orbit shift from r²SCAN in VASP, lined up by the atoms' potentials in each slab's middle, and followed to the interface along any field there.", "check_against_measurements": {"summary": "The barriers were compared with published measurements on 249 pairs, whatever face was measured and with a pair's two barriers related by its measured gap, and were 0.45 eV off for electrons and 0.53 for holes (root mean square), with the largest misses on wide gaps. Their differences between two substrates under one metal beat predicting none, though for electrons only narrowly without the gaps of over 5 eV, but those between two metals on one substrate didn't: they were 0.44 eV off against 0.38, though 70% of those measured at 0.2 eV or more had the right sign. The works were compared with those of 62 pairs, mostly from liquid drops on ceramics or glass and then raised by 28% (the median by which the solid metals' calculated surface energies exceed their liquids' measured surface tensions), and were 0.76 J/m² too high on average, most of all on nitrides, SiC and diamond, and their differences were worse than predicting none (1.04 against 0.54 J/m²). The dipole is unchecked. Where two metals' barriers were calculated to differ by 0.65 eV or more, the measured difference was typically a third of that, so a ranking of metals is the calculation's, and may not hold in real contacts. The 25 electron barriers that were calculated at 0.6 eV or less, with 1.5 eV or more for holes, were 0.5 eV too low on average. About a fifth of the library was added after this comparison: most of its magnets, ordered alloys and semimetals, every crystal of over 24 atoms, and those with Pr, Nd or a noble gas. Eleven electron barriers with those metals, seven of them Cr's, were then 0.77 eV off, or 0.43 without Cr on BN, which was 2.2 eV too low. Three more were stopped unfinished.", "properties": {"electron barrier": {"bar": "missed, with an error in a change of substrate of 0.63 eV, against a bar of 0.40 and 1.31 for predicting no change", "least_change_taken_as_resolved": "0.65 eV"}, "hole barrier": {"bar": "missed, with an error in a change of substrate of 0.80 eV, against a bar of 0.40 and 1.71 for predicting no change", "least_change_taken_as_resolved": "0.8 eV"}}, "failed": {"a barrier's change between two metals on one substrate": "an error of 0.44 eV, against a bar of 0.40 and 0.38 for predicting no change", "work of separation": "an error in a change of 1.04 J/m², against a bar of 0.45 and 0.54 for predicting no change"}}, "known_limit": "Against measurements of liquid metals on crystals with a gap, this method's works of separation did worse than predicting no change. They are those of ideal, clean faces, and can be many times the measured ones, above all on diamond, SiC and nitrides.", "warnings": ["HSE06 can miss a magnet's gap by over 1 eV. It makes those of iron(III)'s and chromium(III)'s oxides too wide, and those of manganese(II)'s compounds too narrow.", "The 4f electrons of Pr are held in the core, as for a trivalent atom, by pslibrary's PAW files with an added f projector that was set by agreement with VASP.", "Nothing tests how far the two crystals would react in time, or whether this interface could be grown. Other faces, endings or oxygen contents can give very different values."], "substrate": {"formula": "MnF2", "space_group": "P4_2/mnm", "lattice_lengths_A": [4.835, 4.835, 3.29], "face": "(100)", "cells_in_the_ending": 1, "outer_planes_before_relaxing": "F, Mn at 0.9 Å, F at 1.9 Å, F at 2.4 Å", "on_the_relaxed_bare_face": "each element's outermost atom lies at a depth of 0.0 Å for F and 0.9 Å for Mn", "space_group_note": "The group is that without the spins. The cell was relaxed in a magnetic order of lower symmetry.", "hse06_gap_eV": 4.82, "r2scan_rvv10_gap_without_spin_orbit_coupling_eV": 2.88, "spin_orbit_coupling_included": false, "bare_ionisation_energy_eV": 7.56, "bare_electron_affinity_eV": 2.75}, "film": {"formula": "PrHg", "space_group": "Pm-3m", "lattice_lengths_A": [3.825, 3.825, 3.825], "face": "(110)", "cells_in_the_ending": 1, "outer_planes_before_relaxing": "PrHg, PrHg at 2.7 Å", "on_the_relaxed_bare_face": "each element's outermost atom lies at a depth of 0.0 Å for Pr and 0.1 Å for Hg", "note": "The lattice lengths are the unstrained crystal's, and the bare levels the strained film's.", "bare_work_function_eV": 3.34}, "fit": "3 cells of PrHg(110) on 4 of MnF₂(100), with [1-11] along [001], in 63.6 Å² and 126 atoms; the film is strained by +3.2% and −0.7% in the plane and −1.3% along its normal", "values": {"electron_barrier_eV": 1.43, "hole_barrier_eV": 3.39, "work_of_separation_J_per_m2": 1.14, "shortest_distance_across_A": 2.37, "interface_dipole_eV": -0.84}, "standard_errors": {}, "definitions": {"electron_barrier_eV": "The substrate's conduction edge less the Fermi level.", "hole_barrier_eV": "The Fermi level less the substrate's valence edge.", "work_of_separation_J_per_m2": "The energy to part the interface into two relaxed slabs, with the film still strained.", "shortest_distance_across_A": "The shortest distance between an atom of the substrate and one of the film.", "interface_dipole_eV": "How far joining raises the film's levels against the substrate's, from where a common vacuum level puts them."}, "search": ["the learned potential PET-MAD, with D3's dispersion, relaxed 32 placings, and has a work of separation of 1.35 J/m² for this one", "MnF₂ ends, before relaxing and in one cell of its face, in F, Mn at 0.9 Å, F at 1.9 Å, F at 2.4 Å", "PrHg ends, before relaxing and in one cell of its face, in PrHg, PrHg at 2.7 Å", "the potential has no spin, and was given Zn in place of Mn and La in place of Pr", "in the search, magnetic MnF₂ kept its bulk's structure throughout"], "other_endings": [], "bonding": "shortest distance across 2.37 Å (Pr–F, the film's atom first); contacts within 1.17 times their covalent radii and 0.7 Å of both atoms' shortest: Pr–F 7.9 per nm² at 2.37–2.46 Å, Hg–Mn 4.7 per nm² at 2.86–3.14 Å", "magnetism": ["bulk MnF₂ is antiferromagnetic, with 4.6 µB on Mn, which came lowest from 7 collinear starts in VASP's r²SCAN before it was relaxed, by 15 meV for each magnetic atom; longer and non-collinear orders weren't tried, and the real crystal's may differ", "in our DFT code's spheres, which differ from VASP's, its magnetic atoms nearest the interface have 4.0 to 4.2 µB on Mn, against 4.1 µB on Mn at the bare face; inside the slab they have 4.2 µB on Mn", "MnF₂'s cells are counted as magnetic ones, and its slab's moments needn't cancel", "with spins started as in the bulk, the joined cell has −5.1 µB, and its parts 0.0"], "moments_of_the_structures_atoms_bohr_magnetons": [-0.07, -4.18, -0.02, 0.02, 4.2, 0.03, -0.03, -4.2, -0.03, 0.03, 4.2, 0.03, -0.03, -4.2, -0.03, 0.03, 4.19, 0.03, -0.03, -4.19, -0.03, 0.02, 4.07, 0.06, -0.07, -4.18, -0.02, 0.02, 4.2, 0.03, -0.03, -4.2, -0.03, 0.03, 4.2, 0.03, -0.03, -4.2, -0.03, 0.03, 4.2, 0.03, -0.03, -4.18, -0.02, 0.03, 4.14, 0.05, -0.07, -4.18, -0.02, 0.02, 4.2, 0.03, -0.03, -4.2, -0.03, 0.03, 4.2, 0.03, -0.03, -4.2, -0.03, 0.03, 4.2, 0.03, -0.03, -4.18, -0.02, 0.03, 4.17, 0.04, -0.07, -4.18, -0.02, 0.02, 4.2, 0.03, -0.03, -4.2, -0.03, 0.03, 4.2, 0.03, -0.03, -4.2, -0.03, 0.03, 4.2, 0.03, -0.02, -4.19, -0.03, 0.02, 4.05, 0.05, -0.08, -0.0, -0.2, -0.01, -0.19, -0.02, -0.11, -0.01, -0.01, -0.03, -0.13, -0.01, -0.22, -0.01, -0.22, -0.02, -0.2, -0.02, -0.05, -0.01, -0.13, -0.01, -0.21, -0.01, -0.19, -0.02, -0.13, -0.0, -0.0, -0.02], "structure": {"cell_A": [[6.579, 0.0, 0.0], [0.0, 9.671, 0.0], [0.0, 0.0, 44.8]], "symbols": "F Mn F F Mn F F Mn F F Mn F F Mn F F Mn F F Mn F F Mn F F Mn F F Mn F F Mn F F Mn F F Mn F F Mn F F Mn F F Mn F F Mn F F Mn F F Mn F F Mn F F Mn F F Mn F F Mn F F Mn F F Mn F F Mn F F Mn F F Mn F F Mn F F Mn F F Mn F F Mn F Pr Hg Pr Hg Pr Hg Pr Hg Pr Hg Pr Hg Pr Hg Pr Hg Pr Hg Pr Hg Pr Hg Pr Hg Pr Hg Pr Hg Pr Hg", "substrate_atoms": 96, "positions_from_the_learned_potential_A": [[0.0, 1.47, 6.51], [1.64, 2.42, 7.46], [0.0, 3.37, 8.41], [1.64, 0.95, 8.93], [0.0, 4.84, 9.88], [1.64, 3.89, 10.82], [0.0, 1.47, 11.35], [1.64, 2.42, 12.29], [0.0, 3.37, 13.24], [1.64, 0.95, 13.76], [0.0, 4.84, 14.71], [1.64, 3.89, 15.66], [0.0, 1.47, 16.18], [1.64, 2.42, 17.13], [0.0, 3.37, 18.08], [1.64, 0.95, 18.6], [0.0, 4.84, 19.55], [1.64, 3.89, 20.49], [0.0, 1.47, 21.02], [1.64, 2.42, 21.96], [0.0, 3.37, 22.91], [1.64, 0.95, 23.43], [0.0, 0.0, 24.38], [1.64, 3.89, 25.33], [0.0, 6.31, 6.51], [1.64, 7.25, 7.46], [0.0, 8.2, 8.41], [1.64, 5.78, 8.93], [0.0, 9.67, 9.88], [1.64, 8.72, 10.82], [0.0, 6.31, 11.35], [1.64, 7.25, 12.29], [0.0, 8.2, 13.24], [1.64, 5.78, 13.76], [0.0, 9.67, 14.71], [1.64, 8.72, 15.66], [0.0, 6.31, 16.18], [1.64, 7.25, 17.13], [0.0, 8.2, 18.08], [1.64, 5.78, 18.6], [0.0, 0.0, 19.55], [1.64, 8.72, 20.49], [0.0, 6.31, 21.02], [1.64, 7.25, 21.96], [0.0, 8.2, 22.91], [1.64, 5.78, 23.43], [0.0, 4.84, 24.38], [1.64, 8.72, 25.33], [3.29, 1.47, 6.51], [4.93, 2.42, 7.46], [3.29, 3.37, 8.41], [4.93, 0.95, 8.93], [3.29, 4.84, 9.88], [4.93, 3.89, 10.82], [3.29, 1.47, 11.35], [4.93, 2.42, 12.29], [3.29, 3.37, 13.24], [4.93, 0.95, 13.76], [3.29, 4.84, 14.71], [4.93, 3.89, 15.66], [3.29, 1.47, 16.18], [4.93, 2.42, 17.13], [3.29, 3.37, 18.08], [4.93, 0.95, 18.6], [3.29, 4.84, 19.55], [4.93, 3.89, 20.49], [3.29, 1.47, 21.02], [4.93, 2.42, 21.96], [3.29, 3.37, 22.91], [4.93, 0.95, 23.43], [3.29, 0.0, 24.38], [4.93, 3.89, 25.33], [3.29, 6.31, 6.51], [4.93, 7.25, 7.46], [3.29, 8.2, 8.41], [4.93, 5.78, 8.93], [3.29, 9.67, 9.88], [4.93, 8.72, 10.82], [3.29, 6.31, 11.35], [4.93, 7.25, 12.29], [3.29, 8.2, 13.24], [4.93, 5.78, 13.76], [3.29, 9.67, 14.71], [4.93, 8.72, 15.66], [3.29, 6.31, 16.18], [4.93, 7.25, 17.13], [3.29, 8.2, 18.08], [4.93, 5.78, 18.6], [3.29, 0.0, 19.55], [4.93, 8.72, 20.49], [3.29, 6.31, 21.02], [4.93, 7.25, 21.96], [3.29, 8.2, 22.91], [4.93, 5.78, 23.43], [3.29, 4.84, 24.38], [4.93, 8.72, 25.33], [5.34, 6.43, 38.29], [2.05, 6.42, 38.16], [0.94, 4.81, 35.46], [6.43, 8.04, 35.66], [5.33, 6.43, 32.76], [2.04, 6.43, 32.76], [0.82, 4.92, 29.91], [6.38, 8.08, 30.07], [5.12, 6.56, 26.49], [1.96, 6.2, 27.19], [0.95, 9.65, 38.29], [4.24, 9.65, 38.16], [3.14, 8.04, 35.46], [2.05, 1.6, 35.66], [0.94, 9.66, 32.76], [4.23, 9.66, 32.76], [3.19, 7.83, 29.97], [1.98, 1.71, 30.01], [1.11, 9.46, 27.5], [4.32, 0.2, 27.68], [3.15, 3.2, 38.29], [6.44, 3.2, 38.16], [5.33, 1.59, 35.46], [4.24, 4.82, 35.66], [3.13, 3.21, 32.76], [6.42, 3.21, 32.76], [5.21, 1.65, 30.26], [4.2, 4.76, 29.53], [3.17, 3.08, 26.92], [6.47, 2.8, 27.66]], "relaxed_positions_A": [[0.0, 1.47, 6.51], [1.64, 2.42, 7.46], [0.0, 3.37, 8.41], [1.64, 0.95, 8.93], [0.0, 4.84, 9.88], [1.64, 3.89, 10.82], [0.0, 1.47, 11.35], [1.64, 2.42, 12.29], [0.0, 3.37, 13.24], [1.64, 0.95, 13.76], [0.0, 4.84, 14.71], [1.64, 3.89, 15.66], [0.0, 1.47, 16.18], [1.64, 2.42, 17.13], [0.0, 3.37, 18.08], [1.64, 0.95, 18.6], [0.0, 4.84, 19.55], [1.62, 3.89, 20.53], [0.08, 1.43, 21.09], [1.7, 2.48, 22.08], [-0.06, 3.23, 23.14], [1.74, 0.97, 23.49], [-0.1, 0.16, 24.14], [2.18, 3.53, 24.73], [0.0, 6.31, 6.51], [1.64, 7.25, 7.46], [0.0, 8.2, 8.41], [1.64, 5.78, 8.93], [0.0, 9.67, 9.88], [1.64, 8.72, 10.82], [0.0, 6.31, 11.35], [1.64, 7.25, 12.29], [0.0, 8.2, 13.24], [1.64, 5.78, 13.76], [0.0, 9.67, 14.71], [1.64, 8.72, 15.66], [0.0, 6.31, 16.18], [1.64, 7.25, 17.13], [0.0, 8.2, 18.08], [1.64, 5.78, 18.6], [0.0, 0.0, 19.55], [1.67, 8.65, 20.41], [-0.06, 6.33, 20.97], [1.59, 7.24, 21.92], [0.03, 8.45, 22.62], [1.42, 5.71, 23.37], [0.28, 4.49, 24.81], [1.32, 8.68, 25.07], [3.29, 1.47, 6.51], [4.93, 2.42, 7.46], [3.29, 3.37, 8.41], [4.93, 0.95, 8.93], [3.29, 4.84, 9.88], [4.93, 3.89, 10.82], [3.29, 1.47, 11.35], [4.93, 2.42, 12.29], [3.29, 3.37, 13.24], [4.93, 0.95, 13.76], [3.29, 4.84, 14.71], [4.93, 3.89, 15.66], [3.29, 1.47, 16.18], [4.93, 2.42, 17.13], [3.29, 3.37, 18.08], [4.93, 0.95, 18.6], [3.29, 4.84, 19.55], [4.97, 3.8, 20.39], [3.26, 1.45, 21.03], [4.97, 2.37, 21.89], [3.44, 3.6, 22.56], [4.73, 0.93, 23.44], [3.27, -0.19, 24.6], [4.52, 4.56, 25.51], [3.29, 6.31, 6.51], [4.93, 7.25, 7.46], [3.29, 8.2, 8.41], [4.93, 5.78, 8.93], [3.29, 9.67, 9.88], [4.93, 8.72, 10.82], [3.29, 6.31, 11.35], [4.93, 7.25, 12.29], [3.29, 8.2, 13.24], [4.93, 5.78, 13.76], [3.29, 9.67, 14.71], [4.93, 8.72, 15.66], [3.29, 6.31, 16.18], [4.93, 7.25, 17.13], [3.29, 8.2, 18.08], [4.93, 5.78, 18.6], [3.29, 0.0, 19.55], [4.91, 8.72, 20.49], [3.31, 6.21, 21.14], [4.95, 7.31, 22.02], [3.2, 8.07, 23.02], [5.14, 5.85, 23.47], [3.29, 5.15, 23.88], [5.15, 8.21, 24.91], [5.24, 6.37, 37.88], [1.95, 6.37, 37.74], [0.85, 4.76, 35.05], [6.33, 7.99, 35.25], [5.23, 6.38, 32.35], [1.94, 6.38, 32.35], [0.79, 4.75, 29.63], [6.23, 7.83, 29.62], [4.97, 6.66, 26.73], [1.71, 6.22, 26.99], [0.85, 9.6, 37.88], [4.14, 9.59, 37.74], [3.04, 7.98, 35.05], [1.95, 1.54, 35.25], [0.84, 9.6, 32.35], [4.13, 9.6, 32.35], [3.0, 7.96, 29.74], [2.09, 1.66, 29.64], [0.99, 9.5, 27.27], [4.18, 0.18, 27.29], [3.05, 3.15, 37.88], [6.34, 3.15, 37.74], [5.23, 1.54, 35.05], [4.14, 4.77, 35.25], [3.03, 3.16, 32.35], [6.32, 3.16, 32.35], [5.32, 1.53, 29.88], [4.11, 4.77, 29.49], [3.13, 3.1, 26.87], [6.44, 2.82, 27.21]], "largest_force_eV_per_A": 0.052}, "run_times": ["structure search with the learned potential PET-MAD and D3 (126 atoms): 151 s on 16 vCPUs (AMD EPYC).", "r²SCAN+rVV10 potentials and edges of a bulk crystal in our DFT code (6 atoms): 6 s on 16 vCPUs (AMD EPYC).", "HSE06 band edges of a bulk crystal in our DFT code (6 atoms): 20 s on 16 vCPUs (Intel Xeon).", "r²SCAN+rVV10 relaxation of a slab in our DFT code, 4 runs (30 to 126 atoms): 50 to 3,810 s each on 16 vCPUs (AMD EPYC, Intel Xeon).", "r²SCAN+rVV10 single point of a slab in our DFT code, 2 runs (96 to 126 atoms): 123 to 1,110 s each on 60 vCPUs (Intel Xeon).", "r²SCAN+rVV10 single point of a slab in our DFT code (30 atoms): 84 s on 16 vCPUs (Intel Xeon)."]}